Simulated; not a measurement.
{"property": "ideal shear strength", "host": "GaAs", "host_structure": "zinc-blende", "load": "shear on (1 1 1) along [1 1 -2]", "guest": "Te on 1 of 8 As sites", "cell": "Ga8As7Te", "series": ["The ideal strength of zinc-blende GaAs in shear on (1 1 1) along [1 1 -2], with a guest on 1 of 8 As sites", "The ideal strength of zinc-blende GaAs in shear on (1 1 1) along [1 1 -2], by its share of Te on As sites"], "definition": "The crystal's (1 1 1) planes, whose normal is z, are sheared evenly towards [1 1 -2], which is x, with its atoms and the other five stresses relaxed. The guests form an ordered, neutral superlattice, whether or not so much would dissolve. Its planes of guests can set the peak, so a random solution's strength may be quite different. The ideal strength is the first peak of the true stress against the engineering strain, along a path that keeps the cell's periodicity and the symmetry that the load leaves. It is an upper bound for a crystal with no defects, and real ones usually fail far below it.", "method": "r²SCAN, PBEsol and RPBE each relaxed the crystal and followed its own path, in VASP 6.6.1 (a patched build), in a cell of 16 atoms with 216 k-points and Gaussian smearing of 0.1 eV. All values are from plane waves to 600 eV and the PAW datasets Ga_h, As_d and Te (but Te_GW in HSE06). Stresses were corrected for the basis's Pulay stress. An optimiser of ours relaxed whatever the load's symmetry leaves free, until what was left should change the stress by about 1% or 0.02 GPa, though a point, even the peak, can be some 6% high where the crystal is about to give way. The highest point was then nudged, within that symmetry, and relaxed again more tightly. A fall of under 2% or 0.1 GPa isn't counted as a peak. The peak is the highest calculated point, so its strain can be off by half a step, and its stress can be about 2% low. HSE06 is a single point at r²SCAN's peak, on 8 k-points. Its stress is the slope of its energy along that path, with r²SCAN's change to the finer mesh added, so it only estimates its own peak. The runs had no spin, and at the highest stress a start from parallel moments found no lower state. With no load, the cell was also relaxed from a shake, which found nothing over 0.015 eV lower. It was then relaxed with each unlike bond of the guest pulled open by 1 Å, and with two open, which found nothing over 0.01 eV lower. The pure host's path, on its own usual k-mesh, was tested near its highest stress, and further back if it was unstable there. The test took the phonons by finite displacements (Phonopy), at the 16 wavevectors of a supercell of 32 atoms with 64 k-points, and long waves in every direction from the elastic constants under that stress. It misses instabilities at other wavevectors, and any that has healed by that strain. Wavevectors are in the conventional cell's reciprocal vectors. Gaps are those on the k-mesh. There is no spin–orbit coupling, zero-point motion or temperature.", "known_errors": "Values of this sort haven't been checked against measurements. In a sample of cases, a finer k-mesh with less smearing moved most peaks by under 1%, but several metals' by up to 7%. Where a curve pauses, the mesh can also decide whether that pause counts as the first peak, and so change the value severalfold. Single points in a second code, our DFT code, on the same structures gave most peak stresses within 2%, and all over 1 GPa within 6%. Where PBEsol's peak was estimated in the same way as HSE06's, as a test, it missed that functional's own by 1% at the median, but by over 10% in a few cases. With free carriers the first slope is less certain than the peak. On the finer mesh with less smearing it rose by 6% with B in Si, though it didn't move with Si in AlN.", "doubts": ["Some of these results are doubtful; see the notes after them."], "peak_stress_GPa": {"r2SCAN": 5.41, "PBEsol": 3.78, "RPBE": 4.28, "HSE06": 5.32}, "agreement": "The methods span 1.63 GPa, or 35% of their mean size.", "strain_at_the_peak_percent": {"r2SCAN": 48.1, "PBEsol": 38.5, "RPBE": 42.0}, "how_the_path_ends": {"r2SCAN": "The stress falls steeply or the crystal gives way between the peak and a strain of 49.0%.", "PBEsol and RPBE": "The stress passes through a smooth peak."}, "earlier_instability": "Whether a distortion that the path forbids sets in earlier wasn't tested. In r²SCAN, in the pure host, no tested phonon or long wave is clearly unstable at a strain of 28.0%, where the stress is 97% of its highest.", "pure_host_peak_stress_on_the_same_k_points_GPa": {"r2SCAN": 6.35, "PBEsol": 5.04, "RPBE": 5.3}, "change_from_the_pure_host_percent": {"r2SCAN": -14.9, "PBEsol": -25.0, "RPBE": -19.3}, "agreement_on_the_change": "The methods agree on the sign. They span 10.1 percentage points, or 51% of their mean size.", "unstrained_crystal": {"space_group": "F-43m (216)", "conventional_cell_to_which_the_indices_refer_as_a_mean_over_the_supercell": {"r2SCAN": {"a_ang": 5.77}, "PBEsol": {"a_ang": 5.756}, "RPBE": {"a_ang": 5.921}}, "volume_that_the_guest_adds_good_to_about_1_r2SCAN_ang3": 19.7, "structure_r2SCAN": {"cell_ang": [[-2.356, 4.08, 6.663], [-2.356, -4.08, 6.663], [4.711, 0.0, 6.663]], "atoms_ang": ["Ga 0.000 0.000 -0.202", "Ga 2.546 0.000 3.399", "As 2.334 0.000 5.845", "Ga -1.273 -2.205 3.399", "As -1.167 -2.021 5.845", "Ga 1.188 -2.057 6.656", "As 1.167 -2.021 9.146", "Ga -1.273 2.205 3.399", "As -1.167 2.021 5.845", "Ga 1.188 2.057 6.656", "As 1.167 2.021 9.146", "Ga -2.375 0.000 6.656", "As -2.334 0.000 9.146", "Ga 0.000 0.000 10.015", "As 0.000 0.000 12.493", "Te 0.000 0.000 2.499"]}}, "path_r2SCAN": {"columns": ["strain_percent", "stress_GPa", "energy_meV_per_atom", "volume_change_percent", "strain_along_z_percent", "the_Ga–Te_bond_that_stretches_most_ang", "gap_eV"], "rows": ["0.0 | 0.0 | 0.0 | 0.0 | 0.0 | 2.7 | 0.0", "1.4 | 0.16 | 0.2 | 0.0 | 0.2 | 2.7 | 0.0", "3.5 | 0.42 | 1.1 | -0.2 | 0.6 | 2.702 | 0.0", "7.0 | 0.97 | 4.9 | -0.5 | 0.8 | 2.705 | 0.0", "10.5 | 1.5 | 11.3 | -1.0 | 0.9 | 2.709 | 0.0", "14.0 | 2.08 | 20.7 | -1.5 | 1.0 | 2.715 | 0.0", "17.5 | 2.67 | 33.2 | -2.0 | 0.9 | 2.724 | 0.0", "21.0 | 3.24 | 48.8 | -2.5 | 0.7 | 2.732 | 0.0", "24.5 | 3.73 | 67.4 | -3.0 | 0.5 | 2.74 | 0.0", "28.0 | 4.13 | 88.3 | -3.5 | 0.2 | 2.755 | 0.0", "31.5 | 4.47 | 111.3 | -4.2 | -0.1 | 2.768 | 0.0", "35.0 | 4.78 | 136.1 | -4.9 | -0.5 | 2.785 | 0.0", "38.5 | 5.07 | 162.4 | -5.6 | -0.9 | 2.805 | 0.0", "42.0 | 5.28 | 190.1 | -6.4 | -1.4 | 2.828 | 0.0", "45.5 | 5.4 | 218.7 | -7.3 | -1.9 | 2.852 | 0.0", "47.2 | 5.41 | 233.4 | -7.7 | -2.2 | 2.879 | 0.0", "48.1 | 5.41 | 240.6 | -8.0 | -2.3 | 2.926 | 0.0"]}, "path_PBEsol_strain_percent_and_stress_GPa": "0.0 0.0; 1.4 0.17; 3.5 0.4; 7.0 0.89; 10.5 1.35; 14.0 1.79; 17.5 2.25; 21.0 2.69; 24.5 3.07; 28.0 3.34; 31.5 3.55; 35.0 3.71; 38.5 3.78; 42.0 3.76; 45.5 3.7; 49.0 3.48", "path_RPBE_strain_percent_and_stress_GPa": "0.0 0.0; 1.4 0.25; 3.5 0.63; 7.0 1.23; 10.5 1.78; 14.0 2.22; 17.5 2.57; 21.0 2.92; 24.5 3.25; 28.0 3.56; 31.5 3.81; 35.0 4.02; 38.5 4.18; 42.0 4.28; 45.5 4.25", "at_the_highest_stress_r2SCAN": {"space_group": "Cm (8)", "stresses_xx_yy_zz_yz_xz_xy_GPa_tension_positive": [-0.02, -0.02, -0.01, 0.0, 5.41, 0.0], "bonds_in_the_cell_with_their_lengths_unstrained_and_here_ang": ["1 Ga–Te: 2.70 to 2.93", "2 Ga–As: 2.49 to 2.67", "2 Ga–As: 2.49 to 2.65", "1 Ga–As: 2.49 to 2.64", "1 Ga–As: 2.49 to 2.63", "1 Ga–Te: 2.70 to 2.81", "2 Ga–As: 2.46 to 2.56", "6 more sets", "6 Ga–As: 2.49 to 2.47", "6 Ga–As: 2.46 to 2.44", "2 Ga–As: 2.48 to 2.45"], "structure": {"cell_ang": [[1.052, 4.202, 6.51], [1.052, -4.202, 6.51], [7.514, 0.0, 6.51]], "atoms_ang": ["Ga -0.220 0.000 -0.153", "Ga 3.931 0.000 3.537", "As 4.891 0.000 5.819", "Ga 0.434 -2.242 3.352", "As 1.769 -2.104 5.526", "Ga 4.171 -2.199 6.690", "As 5.582 -2.118 8.931", "Ga 0.434 2.242 3.352", "As 1.769 2.104 5.526", "Ga 4.171 2.199 6.690", "As 5.582 2.118 8.931", "Ga 0.963 0.000 6.535", "As 2.409 0.000 8.731", "Ga 4.771 0.000 9.901", "As 6.101 0.000 12.104", "Te 1.336 0.000 2.183"]}}, "gaps_there_on_HSE06's_mesh_eV": {"HSE06": 0.0, "r2SCAN": 0.0}, "notes_on_the_results": {"doubts": ["HSE06's estimate is rough, since on its coarser k-mesh the same estimate of r²SCAN's own stress is 6% off.", "The peak is far out, so a distortion that the path forbids may well set in much earlier."]}, "run_times": ["r²SCAN relaxation of the crystal, in VASP, 2 runs (2 atoms): 92 to 220 s each on 16 vCPUs (AMD EPYC).", "r²SCAN relaxations of the crystal with its guest, in VASP (16 atoms): 1,951 s on 32 vCPUs (AMD EPYC).", "r²SCAN relaxation of the crystal, in VASP, 2 runs (16 atoms): 11,713 to 15,096 s each on 32 vCPUs (Intel Xeon).", "r²SCAN relaxations along the path, in VASP, 23 runs (16 atoms): 1,250 to 13,550 s each on 32 vCPUs (AMD EPYC, Intel Xeon).", "r²SCAN relaxations along the path, in VASP, 9 runs (2 atoms): 674 to 1,684 s each on 16 vCPUs (AMD EPYC).", "r²SCAN phonons and stiffness of the unstrained crystal, in VASP (32 atoms): 3,883 s on 32 vCPUs (AMD EPYC).", "r²SCAN phonons and stiffness of the strained crystal, in VASP (32 atoms): 16,834 s on 32 vCPUs (AMD EPYC).", "r²SCAN single point at the peak, and a trial of moments, in VASP (16 atoms): 2,013 s on 32 vCPUs (Intel Xeon).", "HSE06 single point at the peak, in VASP (16 atoms): 2,858 s on 32 vCPUs (AMD EPYC).", "r²SCAN single point at the peak, in VASP (16 atoms): 182 s on 32 vCPUs (Intel Xeon).", "PBEsol relaxation of the crystal, in VASP (16 atoms): 116 s on 32 vCPUs (Intel Xeon).", "PBEsol relaxations along the path, in VASP, 5 runs (16 atoms): 1,215 to 1,889 s each on 32 vCPUs (AMD EPYC, Intel Xeon).", "PBEsol relaxation of the crystal, in VASP (2 atoms): 13 s on 16 vCPUs (AMD EPYC).", "PBEsol relaxations along the path, in VASP (2 atoms): 571 s on 16 vCPUs (AMD EPYC).", "RPBE relaxation of the crystal, in VASP (16 atoms): 418 s on 32 vCPUs (AMD EPYC).", "RPBE relaxations along the path, in VASP, 6 runs (16 atoms): 692 to 1,495 s each on 32 vCPUs (AMD EPYC, Intel Xeon).", "RPBE relaxation of the crystal, in VASP (2 atoms): 30 s on 16 vCPUs (AMD EPYC).", "RPBE relaxations along the path, in VASP (2 atoms): 781 s on 16 vCPUs (AMD EPYC)."]}